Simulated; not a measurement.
{"formula": "MgZrRh", "space_group": "Pnma", "property": "Bader charges", "method": {"name": "r²SCAN, with Bader's analysis of the density", "program": "our DFT code", "known_error": "In our tests on over 100 crystals, our DFT code's and VASP's mean charges of an element differed by 0.01 e in the median, and by about 0.3 e at most, in perchlorates, where our DFT code's match a calculation with all the electrons."}, "notes": ["A Bader charge is not an oxidation state: in a salt it's usually smaller, and in an alloy it also counts how the atoms share the space.", "Our own script averages the atoms' charges, and gives any maximum of the density on a bond between two like atoms of a non-metal or metalloid to those atoms.", "Electrons between the atoms, as in an electride, count as an atom's unless the density has a maximum there."], "caution": "The crystal's structure or ground state is in some doubt; see the notes after the results.", "values": {"mean_charges_e": {"Mg": 1.48, "Zr": 1.34, "Rh": -2.82}, "mean_basin_volumes_Å3": {"Mg": 6.3, "Zr": 15.9, "Rh": 32.3}}, "structure": {"cell": {"a": 5.609, "b": 4.735, "c": 8.202}, "sites": [["Mg", "4c", 0.013, 0.25, 0.2248], ["Zr", "4c", 0.1817, 0.25, 0.5887], ["Rh", "4c", 0.2074, 0.25, 0.9287]], "relaxed_in": "r²SCAN", "starting_structure": "a guess, made by putting other elements into another crystal's structure, and relaxing or resizing it with learned potentials"}, "ground_state": {"method": "r²SCAN", "program": "our DFT code", "energy_above_hull_meV_per_atom": 0, "magnetic_order": "none"}, "notes_on_the_results": {"notes": ["The remaining notes are on the crystal's structure and ground state.", "Learned potentials relaxed some other structures of this formula and put them higher, and DFT didn't calculate them, so one may still be lower."]}, "run_times": {"this_property": ["Our DFT code, r²SCAN single point with Bader charges (12 atoms, 420 k-points): 16 s on 16 vCPUs (Intel Xeon)."]}}